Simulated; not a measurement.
{"formula": "Zn4MnTe5", "space_group": "Cm", "property": "effective masses", "method": {"name": "r²SCAN+rVV10 without spin–orbit coupling or phonons, as the bare bands' conductivity masses, averaged over each edge's carriers at 300 K", "program": "The DFT code and BoltzTraP2 26.3.1", "known_error": "We have no test on magnets, whose masses depend strongly on the functional."}, "notes": ["A carrier's mass is the harmonic mean over directions.", "The distance to the next band is the least at one k-point, among the states within 0.1 eV of the edge.", "The masses are averaged over magnetic domains.", "Spin–orbit coupling on its heavy atoms can change the masses markedly.", "The moments are held in their order, which a real crystal may have lost at 300 K. Another order, even of nearly the same energy, can halve or double a heavy mass.", "The remaining notes are on the crystal's structure and ground state.", "Without a U, the gap in r²SCAN+rVV10 of a compound with moments on an open d shell can be several times too narrow.", "With spin–orbit coupling a gap in r²SCAN+rVV10 is usually too narrow, so it needn't be nearer the real one than the gap without.", "r²SCAN+rVV10 can choose the wrong magnetic order, or give one to a crystal that really has none."], "caution": "The crystal's structure or ground state is in some doubt; see the notes after the results.", "values": {"electron_mass_mₑ": 1.4, "electron_masses_by_direction_mₑ": {"at 8° from a": 0.8, "along b": 1.5, "at 8° from the normal to the ab plane": 3.6}, "electron_density_of_states_mass_mₑ": 2.0, "effective_density_of_conduction_states_at_300_K_per_cm3": 7.3e+19, "distance_to_the_next_conduction_band_of_its_spin_eV": 0.06, "hole_mass_mₑ": 0.66, "hole_masses_by_direction_mₑ": {"at 5° from [10−1]": 0.45, "at 21° from the normal to the ab plane": 0.67, "along b": 1.2}, "hole_density_of_states_mass_mₑ": 1.2, "effective_density_of_valence_states_at_300_K_per_cm3": 3.4e+19, "distance_to_the_next_valence_band_of_its_spin_eV": 0.01}, "structure": {"cell": {"a": 14.362, "b": 4.313, "c": 10.618, "beta": 119.38}, "sites": [["Zn", "2a", 0, 0, 0], ["Zn", "2a", 0.1998, 0, 0.7959], ["Zn", "2a", 0.403, 0, 0.6063], ["Zn", "2a", 0.6041, 0, 0.4026], ["Mn", "2a", 0.802, 0, 0.2013], ["Te", "2a", 0.0065, 0, 0.2525], ["Te", "2a", 0.1969, 0, 0.0425], ["Te", "2a", 0.4003, 0, 0.8526], ["Te", "2a", 0.6002, 0, 0.6486], ["Te", "2a", 0.8039, 0, 0.458]], "relaxed_in": "r²SCAN+rVV10", "starting_structure": "a guess, made by putting other elements into another crystal's structure, and relaxing or resizing it with learned potentials"}, "ground_state": {"method": "r²SCAN+rVV10", "program": "dft", "energy_above_hull_meV_per_atom": 11, "magnetic_order": "antiferromagnetic"}, "notes_on_the_results": {"notes": ["The magnetic cell is twice as large as the crystal's primitive cell. That folds the bands, so the next band can be the same one, brought from another wavevector.", "The remaining notes are on the crystal's structure and ground state.", "The ground state's band edges weren't searched for again with spin–orbit coupling, so its gap with that may be too wide."]}, "run_times": {"this_property": ["r²SCAN+rVV10 single point with band energies, 5 runs (20 atoms, 80 k-points, spin-polarised): from 88 s (bands at 61 k-points) to 4.9 min (bands at 293 k-points) on 16 vCPUs (AMD EPYC), summing to 18 min.", "BoltzTraP2, band interpolation and Boltzmann transport (20 atoms, 16 bands, 587 irreducible k-points): 11 s on 4 vCPUs (AMD EPYC).", "Together these used 4.8 vCPU-hours."]}}